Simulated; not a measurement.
{"formula": "V3Ru4Cu", "space_group": "R-3m", "property": "plasma frequency and Fermi velocity", "method": {"name": "r²SCAN", "program": "The DFT code and BoltzTraP2 26.3.1", "known_error": "In our tests on 28 metals, its plasma frequencies missed the measured ones by 13% in the median and were mostly too high, most of all in the magnets Fe and FeSn, at 1.7 and 2.6 times the measured."}, "notes": ["BoltzTraP2 interpolated the bands from 4336 irreducible k-points. The sums over the Fermi surface are at 300 K, without spin–orbit coupling. The plasma frequency is Drude's, unscreened. All electrons are taken to have one mean free path λ, which isn't calculated. Correlations that make electrons heavier are left out."], "values": {"plasma_frequency_eV": 2.4, "rms_fermi_velocity_1e5_m_per_s": 3.24, "resistivity_times_mean_free_path_1e-16_ohm_m2": 30.8, "lowest_plasma_frequency_eV": 2.4, "highest_plasma_frequency_eV": 2.41, "resistivity_times_mean_free_path_along_best_axis_1e-16_ohm_m2": 29.1, "resistivity_times_mean_free_path_along_worst_axis_1e-16_ohm_m2": 34.9}, "structure": {"cell": {"a": 4.204, "c": 20.59}, "sites": [["V", "3a", 0, 0, 0], ["V", "6c", 0, 0, 0.2436], ["Ru", "6c", 0, 0, 0.1197], ["Ru", "6c", 0, 0, 0.371], ["Cu", "3b", 0, 0, 0.5]], "relaxed_in": "r²SCAN", "starting_structure": "a guess, made by putting other elements into another crystal's structure, and relaxing or resizing it with learned potentials"}, "ground_state": {"method": "r²SCAN", "program": "dft", "energy_above_hull_meV_per_atom": 0, "magnetic_order": "none"}, "notes_on_the_results": {"notes": ["The plasma frequency is 2.41 eV in the ab plane and 2.40 along c, with a root mean square of 2.40. On their own k-mesh, these sums have 0.28 states per eV and atom at the Fermi level.", "The resistivity times λ is 29.1 × 10⁻¹⁶ Ω m² in the ab plane and 34.9 along c, with a harmonic mean of 30.8."]}, "run_times": {"this_property": ["r²SCAN single point with band energies, 2 runs (8 atoms, 500 k-points): 13 s (bands at 98 k-points) and 19 s (bands at 213 k-points) on 4 vCPUs (AMD EPYC).", "r²SCAN single point with band energies, 11 runs (8 atoms, 500 k-points): from 10 s (bands at 512 k-points) to 16 s (bands at 1,084 k-points) on 16 vCPUs (AMD EPYC), summing to 2.5 min.", "BoltzTraP2, band interpolation and Boltzmann transport, 4 runs (8 atoms, 6 bands): from 4 s (98 irreducible k-points) to 14 s (1,513 irreducible k-points) on 4 vCPUs (AMD EPYC), summing to 30 s.", "BoltzTraP2, band interpolation and Boltzmann transport (8 atoms, 6 bands, 4,336 irreducible k-points): 2.5 min on 32 vCPUs (AMD EPYC).", "Together these used 2.0 vCPU-hours."]}}